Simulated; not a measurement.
{"series": "Pairs of a vacancy of Ca with a defect on a site of Ca in fluorite-type CaF2, at the charge -1", "what_changes": "the partner", "about": "These values are gathered from the members' own records, and the series may have further members that aren't given here. A pair of members is compared in the methods that have both. The methods disagree on it if two put it in opposite orders, each by more than any stated margin, and it's otherwise too close to tell if one is within that margin. Signs are counted likewise. A percentage is null where the mean size is within the margin. Agreement between methods doesn't show that they're right.", "quantities": [{"quantity": "the relaxation volume with the Fermi level tied to the valence band's edge, in Å³", "methods_and_checks": ["Plane-wave PAW DFT, from supercells' stresses, with each method on its own lattice. Against measurements, and as a share of their mean size, HSE06 missed the volumes of 12 dopants in Si, Ge, GaAs and diamond by 20% on average, the pressure shifts of 16 levels in Si, Ge, GaAs and InP by 19%, and the traceless dipoles of 6 defects in Si and diamond by 26%, with every clear sign right. Most of those levels' shifts are largely the band's own. No other host was checked, and so no oxide or nitride."], "members": [{"member": "La on a site of Ca", "HSE06": 21.4, "DD-r²SCAN": 21.1, "r²SCAN": 20.2, "HSEsol": 20.5}, {"member": "Y on a site of Ca", "HSE06": 11.0, "DD-r²SCAN": 10.7, "r²SCAN": 10.1, "HSEsol": 10.5}], "agreement": {"margin": 0.7, "all methods": {"on_each_member's_sign": {"agree": 2, "disagree": 0}, "on_each_pair's_order": {"agree": 1, "disagree": 0}}, "DD-r²SCAN against HSE06": {"on_each_member's_sign": {"agree": 2, "disagree": 0}, "on_each_pair's_order": {"agree": 1, "disagree": 0}, "mean_difference": -0.3, "mean_absolute_difference_as_percent_of_the_mean_size": 1.9, "mean_absolute_difference_in_changes_between_members_as_percent_of_their_mean_size": 0.0}, "r²SCAN against HSE06": {"on_each_member's_sign": {"agree": 2, "disagree": 0}, "on_each_pair's_order": {"agree": 1, "disagree": 0}, "mean_difference": -1.05, "mean_absolute_difference_as_percent_of_the_mean_size": 6.5, "mean_absolute_difference_in_changes_between_members_as_percent_of_their_mean_size": 2.9}, "HSEsol against HSE06": {"on_each_member's_sign": {"agree": 2, "disagree": 0}, "on_each_pair's_order": {"agree": 1, "disagree": 0}, "mean_difference": -0.7, "mean_absolute_difference_as_percent_of_the_mean_size": 4.3, "mean_absolute_difference_in_changes_between_members_as_percent_of_their_mean_size": 3.8}}}]}